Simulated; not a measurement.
{"series": "Thermal ALD on Ni(111) with N2O", "what_changes": "the metal's precursor", "about": "These values are gathered from the members' own records, and the series may have further members that aren't given here. A pair of members is compared in the methods that have both. The methods disagree on it if two put it in opposite orders, each by more than any stated margin, and it's otherwise too close to tell if one is within that margin. Signs are counted likewise. A percentage is null where the mean size is within the margin. Agreement between methods doesn't show that they're right.", "quantities": [{"quantity": "the lowest temperature at which the film grows, limited or not, in K", "methods_and_checks": ["Our own mean-field simulations of thermal ALD on one face of the film, every 25 °C from 50 to 650 °C, with rate constants from plane-wave DFT: rev-vdW-DF2's structures and vibrations, and each functional's single points. Doses are 10 Pa of the precursor for 2 s and 100 Pa of each co-reactant for 10 s. optB88-vdW is close kin to rev-vdW-DF2, and RPBE has no dispersion, which can give a molecule a false barrier to landing. The model has only the film's own surface and buries free carbon only where a quantity says so, so it can miss the decomposition that ends a real window. It assumes that by-products never return, so that an uphill cycle can run, that a dose of Si or B limits itself, and that just one layer of a compound film can react in a cycle, and mixes freely. It also assumes that H and a co-reactant's own species don't crowd the precursor's, though in DFT's layers they do. Many windows rest on that, so a note gives rev-vdW-DF2's value with shared crowding where it differs. Each cycle has its own list of steps, whose choice can change a carbon-bearing precursor's growth hundreds of times, and decide whether there is any. A full layer can jam, since a step's products need their whole size in it, which can give a false lack of growth. Growth can be very sensitive to those sizes: making one residue 7% smaller cut one cycle's a hundredfold, and giving fragments that differ only in H their own sizes, in place of one, moved some onsets by over 200 K, in several functionals alike. Growth counts as the film's where it's near its composition, the precursor doesn't go on depositing with its residues, and no one foreign solid stays favoured, with over one atom a nm² of its foreign elements on the face, through all the doses (in unlimited growth, the precursor's) of the last cycle, or of most of the last ones where they swing. One usually is after some dose, so a real film may be impure. Growth doesn't count as self-limited where a longer dose of the precursor, or of a co-reactant with Al or Zn, was found to raise the deposit steeply, to several layers. All four functionals put every checked deposition from a halide, a carbonyl or RuO4 too far uphill, by about half of its enthalpy's mean size, so a lack of growth, or etching, may be false even where they agree. This model missed our pass mark against published processes (70% of each outcome right, and temperatures within 50 K, better than guessing their median and 75% in order). So did an earlier version, whose cases guided its changes. It ran at its own doses, on flat faces, and is fitted to no case, but wasn't built blind to any. Growth counted, self-limited or not, at any temperature that the paper tried, unless one foreign solid stayed favoured. The figures are rev-vdW-DF2's. Its new cases are too few for a pass. Of 6 processes that grew the metal, it grew it in 3, but all of those are just old cases with one more dose. In 6 that grew an oxide or a nitride, it grew no metal, but nothing else either. For 7 precursors, its temperatures of decomposition were a mean 219 K from the published ones (42% of the absolute temperature; +162 K with its sign), or 120 K (23%; +40 K) if their carbon can become graphite, against 85 K for guessing their median. Many of the published ones are only upper bounds, and one is disputed. On the old cases, which are no test of the changes, it grew the metal in 19 of the 24 that did (RPBE in 4, and rev-vdW-DF2 in 2 if every adsorbate crowds every other), and wrongly in 3 of the 11 that didn't. It was off by 78 K (16%; +58 K) in 18 lowest reported temperatures of growth, against 47 K for guessing, and by 267 K (50%; +255 K) in 8 of decomposition, or 126 K (24%; +37 K) with graphite, against 86 K. Temperatures outside 50 to 650 °C count as those ends, and without graphite 9 of the 15 precursors didn't decompose below 650 °C. Most of the processes that grew the metal burn the ligands of Ru, Rh or Ir, and none confirms the model's growth from a chloride, or of a silicide or an aluminide. The model also missed our pass mark on published processes for Co, Cu, Ni, Pt, W and four nitrides, with no silicide or aluminide among them. They were listed beforehand, but the model was then changed after runs on closely related cycles, and a few weren't calculated. In rev-vdW-DF2 it grew the metal in 13 of 15 that did (7 if every adsorbate crowds every other, and 4 in RPBE), though two of those were only a Cu precursor's own decomposition. The count stayed at 13 until more of nitrogen's steps were added, which made it 14, but that came after these results had been seen, so the gain is no test. It grew the metal in just 2 of 12 more that had been set aside as poorer tests. It grew a conducting nitride in 2 of 10 that did, and only from 450 °C. Of 28 that gave an oxide, another nitride or nothing, it wrongly grew the conductor in 11 (4 with that crowding), and nothing in 14. With O₂ or O₃ as the only co-reactant, all 12 processes of Co, Cu, Ni and W really gave oxides, but it gave the metal in 7. It was off by a mean 122 K (23% of the absolute temperature; +89 K with its sign) in 11 lowest reported temperatures of growth, most of all on the nitrides, against 79 K for guessing their median. In 11 temperatures of decomposition, many only bounds and none on Cu or Ni, it was off by 264 K (51%; +264 K), or 135 K (26%; +84 K) with graphite, against 66 K. Those figures count as 650 °C the 2 that didn't grow below that, and the 7 that didn't decompose (1 with graphite)."], "members": [{"member": "Ni(CH2CHCH2)2", "note": "None up to 923 K in optB88-vdW. With shared crowding, none. The cycles already deposit from 423 K in rev-vdW-DF2 (solid C), 423 K in r²SCAN+rVV10 (solid C) and 423 K in optB88-vdW (solid C), and only the favouring of that solid keeps this from counting. How much of it would form wasn't calculated. At 250 °C rev-vdW-DF2 favours solid C after Ni(CH2CHCH2)2, by 1.19 eV an atom; and Ni3N (which is unstable to its elements at 300 °C, and so stands for an impure film) after N2O, by 0.09 eV an atom. The model keeps such atoms on top, for another dose to remove, so a real film may be less pure, or that solid. With no Hubbard U, rev-vdW-DF2 forms NiO from its elements with a static energy of -1.50 eV, 40% less in size than r²SCAN+rVV10's -2.51, so it may miss an oxide. The precursor's carbon has no sink in the model's main runs, so any that stays shuts the face, and limits the growth by assumption. A lack of deposition by the precursor alone, or a window's upper end, is therefore no sign that it's stable. In the other limit, if its carbon can also become graphite with no barrier, which may be too easy, the precursor alone first goes on depositing at 150 °C in rev-vdW-DF2. Only bare C atoms and chains become graphite, so any other fragments can jam the face, and delay that by over 100 K.", "rev-vdW-DF2": 523.0, "r²SCAN+rVV10": 523.0, "RPBE": 848.0}, {"member": "Ni(CH2CHCH2)Cp", "note": "None up to 923 K in RPBE. With shared crowding, 798 K. The cycles already deposit from 548 K in rev-vdW-DF2 (solid C), 523 K in r²SCAN+rVV10 (solid C) and 548 K in optB88-vdW (solid C), and only the favouring of that solid keeps this from counting. How much of it would form wasn't calculated. At 350 °C rev-vdW-DF2 favours solid C after Ni(CH2CHCH2)Cp, by 0.92 eV an atom. The model keeps such atoms on top, for another dose to remove, so a real film may be less pure, or that solid. With no Hubbard U, rev-vdW-DF2 forms NiO from its elements with a static energy of -1.50 eV, 40% less in size than r²SCAN+rVV10's -2.51, so it may miss an oxide. The precursor's carbon has no sink in the model's main runs, so any that stays shuts the face, and limits the growth by assumption. A lack of deposition by the precursor alone, or a window's upper end, is therefore no sign that it's stable. In the other limit, if its carbon can also become graphite with no barrier, which may be too easy, the precursor alone first goes on depositing at 300 °C in rev-vdW-DF2. Only bare C atoms and chains become graphite, so any other fragments can jam the face, and delay that by over 100 K.", "rev-vdW-DF2": 573.0, "r²SCAN+rVV10": 548.0, "optB88-vdW": 573.0}, {"member": "Ni(CO)4", "note": "Perhaps lower in RPBE. The cycles already deposit from 323 K in r²SCAN+rVV10 (solid NiO), and only the favouring of that solid keeps this from counting. How much of it would form wasn't calculated. With no Hubbard U, rev-vdW-DF2 forms NiO from its elements with a static energy of -1.50 eV, 40% less in size than r²SCAN+rVV10's -2.51, so it may miss an oxide. The precursor's carbon has no sink in the model's main runs, so any that stays shuts the face, and limits the growth by assumption. A lack of deposition by the precursor alone, or a window's upper end, is therefore no sign that it's stable. In the other limit, if its carbon can also become graphite with no barrier, which may be too easy, the precursor alone first goes on depositing at 75 °C in rev-vdW-DF2. Only bare C atoms and chains become graphite, so any other fragments can jam the face, and delay that by over 100 K.", "rev-vdW-DF2": 348.0, "r²SCAN+rVV10": 373.0, "optB88-vdW": 348.0, "RPBE": 323.0}, {"member": "Ni(EtCp)2", "note": "None up to 923 K in RPBE. With shared crowding, none. The cycles already deposit from 498 K in rev-vdW-DF2 (solid C), 473 K in r²SCAN+rVV10 (solid C) and 473 K in optB88-vdW (solid C), and only the favouring of that solid keeps this from counting. How much of it would form wasn't calculated. At 350 °C rev-vdW-DF2 favours solid C after Ni(EtCp)2, by 0.85 eV an atom. The model keeps such atoms on top, for another dose to remove, so a real film may be less pure, or that solid. With no Hubbard U, rev-vdW-DF2 forms NiO from its elements with a static energy of -1.50 eV, 40% less in size than r²SCAN+rVV10's -2.51, so it may miss an oxide. The precursor's carbon has no sink in the model's main runs, so any that stays shuts the face, and limits the growth by assumption. A lack of deposition by the precursor alone, or a window's upper end, is therefore no sign that it's stable. In the other limit, if its carbon can also become graphite with no barrier, which may be too easy, the precursor alone first goes on depositing at 350 °C in rev-vdW-DF2. Only bare C atoms and chains become graphite, so any other fragments can jam the face, and delay that by over 100 K.", "rev-vdW-DF2": 548.0, "r²SCAN+rVV10": 523.0, "optB88-vdW": 548.0}, {"member": "Ni(Me-amd)2", "note": "None up to 923 K in RPBE. With shared crowding, none. The cycles already deposit from 423 K in rev-vdW-DF2 (solid C) and 423 K in optB88-vdW (solid C), and only the favouring of that solid keeps this from counting. How much of it would form wasn't calculated. At 350 °C rev-vdW-DF2 favours solid C after Ni(Me-amd)2, by 0.98 eV an atom. The model keeps such atoms on top, for another dose to remove, so a real film may be less pure, or that solid. With no Hubbard U, rev-vdW-DF2 forms NiO from its elements with a static energy of -1.50 eV, 40% less in size than r²SCAN+rVV10's -2.51, so it may miss an oxide. The precursor's carbon has no sink in the model's main runs, so any that stays shuts the face, and limits the growth by assumption. A lack of deposition by the precursor alone, or a window's upper end, is therefore no sign that it's stable. In the other limit, if its carbon can also become graphite with no barrier, which may be too easy, the precursor alone first goes on depositing at 300 °C in rev-vdW-DF2. Only bare C atoms and chains become graphite, so any other fragments can jam the face, and delay that by over 100 K.", "rev-vdW-DF2": 548.0, "r²SCAN+rVV10": 573.0, "optB88-vdW": 573.0}, {"member": "Ni(acac)2", "note": "None up to 923 K in RPBE. With shared crowding, none. The cycles already deposit from 473 K in rev-vdW-DF2 (solid C), 423 K in r²SCAN+rVV10 (solid C) and 448 K in optB88-vdW (solid C), and only the favouring of that solid keeps this from counting. How much of it would form wasn't calculated. At 325 °C rev-vdW-DF2 favours solid C after Ni(acac)2, by 0.95 eV an atom. The model keeps such atoms on top, for another dose to remove, so a real film may be less pure, or that solid. With no Hubbard U, rev-vdW-DF2 forms NiO from its elements with a static energy of -1.50 eV, 40% less in size than r²SCAN+rVV10's -2.51, so it may miss an oxide. The precursor's carbon has no sink in the model's main runs, so any that stays shuts the face, and limits the growth by assumption. A lack of deposition by the precursor alone, or a window's upper end, is therefore no sign that it's stable. In the other limit, if its carbon can also become graphite with no barrier, which may be too easy, the precursor alone first goes on depositing at 225 °C in rev-vdW-DF2. Only bare C atoms and chains become graphite, so any other fragments can jam the face, and delay that by over 100 K.", "rev-vdW-DF2": 523.0, "r²SCAN+rVV10": 523.0, "optB88-vdW": 523.0}, {"member": "Ni(dmap)2", "note": "None up to 923 K in rev-vdW-DF2, optB88-vdW and RPBE. The cycles already deposit from 473 K in rev-vdW-DF2 (solid C), 473 K in r²SCAN+rVV10 (solid C) and 473 K in optB88-vdW (solid C), and only the favouring of that solid keeps this from counting. How much of it would form wasn't calculated. With no Hubbard U, rev-vdW-DF2 forms NiO from its elements with a static energy of -1.50 eV, 40% less in size than r²SCAN+rVV10's -2.51, so it may miss an oxide. The precursor's carbon has no sink in the model's main runs, so any that stays shuts the face, and limits the growth by assumption. A lack of deposition by the precursor alone, or a window's upper end, is therefore no sign that it's stable. In the other limit, if its carbon can also become graphite with no barrier, which may be too easy, the precursor alone first goes on depositing at 150 °C in rev-vdW-DF2. Only bare C atoms and chains become graphite, so any other fragments can jam the face, and delay that by over 100 K.", "r²SCAN+rVV10": 523.0}, {"member": "Ni(iPr-dad)2", "note": "None up to 923 K in RPBE. With shared crowding, none. The cycles already deposit from 523 K in rev-vdW-DF2 (solid C), 498 K in r²SCAN+rVV10 (solid C) and 523 K in optB88-vdW (solid C), and only the favouring of that solid keeps this from counting. How much of it would form wasn't calculated. At 350 °C rev-vdW-DF2 favours solid C after Ni(iPr-dad)2, by 0.89 eV an atom; and Ni3N (which is unstable to its elements at 300 °C, and so stands for an impure film) after N2O, by 0.05 eV an atom. The model keeps such atoms on top, for another dose to remove, so a real film may be less pure, or that solid. With no Hubbard U, rev-vdW-DF2 forms NiO from its elements with a static energy of -1.50 eV, 40% less in size than r²SCAN+rVV10's -2.51, so it may miss an oxide. The precursor's carbon has no sink in the model's main runs, so any that stays shuts the face, and limits the growth by assumption. A lack of deposition by the precursor alone, or a window's upper end, is therefore no sign that it's stable. In the other limit, if its carbon can also become graphite with no barrier, which may be too easy, the precursor alone first goes on depositing at 200 °C in rev-vdW-DF2. Only bare C atoms and chains become graphite, so any other fragments can jam the face, and delay that by over 100 K. At 250 °C in rev-vdW-DF2; 250 °C in optB88-vdW the cycles don't settle, but swing, and their mean is given. Such swings need the model's uniform layer, and may not be real.", "rev-vdW-DF2": 573.0, "r²SCAN+rVV10": 548.0, "optB88-vdW": 573.0}, {"member": "Ni(tmeda)Cl2", "note": "None up to 923 K in rev-vdW-DF2, r²SCAN+rVV10 and RPBE. With shared crowding, 848 K. The cycles already deposit from 623 K in RPBE (solid C), and only the favouring of that solid keeps this from counting. How much of it would form wasn't calculated. With no Hubbard U, rev-vdW-DF2 forms NiO from its elements with a static energy of -1.50 eV, 40% less in size than r²SCAN+rVV10's -2.51, so it may miss an oxide. The precursor's carbon has no sink in the model's main runs, so any that stays shuts the face, and limits the growth by assumption. A lack of deposition by the precursor alone, or a window's upper end, is therefore no sign that it's stable. In the other limit, if its carbon can also become graphite with no barrier, which may be too easy, the precursor alone first goes on depositing at 500 °C in rev-vdW-DF2. Only bare C atoms and chains become graphite, so any other fragments can jam the face, and delay that by over 100 K. Each functional takes free Ni(tmeda)Cl2 at its own lowest spin, with 0 unpaired electrons in rev-vdW-DF2, but 2 in r²SCAN+rVV10 and 2 in RPBE. On the face they all began from rev-vdW-DF2's spin, so one that favours another may bind it too weakly, by up to several tenths of an eV.", "optB88-vdW": 848.0}, {"member": "NiCp(NO)", "note": "None up to 923 K in RPBE. The cycles already deposit from 548 K in rev-vdW-DF2 (solid C), 523 K in r²SCAN+rVV10 (solid C), 573 K in optB88-vdW (solid C) and 648 K in RPBE (solid C), and only the favouring of that solid keeps this from counting. How much of it would form wasn't calculated. At 400 °C rev-vdW-DF2 favours solid C after NiCp(NO), by 1.20 eV an atom. The model keeps such atoms on top, for another dose to remove, so a real film may be less pure, or that solid. With no Hubbard U, rev-vdW-DF2 forms NiO from its elements with a static energy of -1.50 eV, 40% less in size than r²SCAN+rVV10's -2.51, so it may miss an oxide. The precursor's carbon has no sink in the model's main runs, so any that stays shuts the face, and limits the growth by assumption. A lack of deposition by the precursor alone, or a window's upper end, is therefore no sign that it's stable. In the other limit, if its carbon can also become graphite with no barrier, which may be too easy, the precursor alone first goes on depositing at 300 °C in rev-vdW-DF2. Only bare C atoms and chains become graphite, so any other fragments can jam the face, and delay that by over 100 K. At 275 °C in rev-vdW-DF2; 300 °C in optB88-vdW the cycles don't settle, but swing, and their mean is given. Such swings need the model's uniform layer, and may not be real.", "rev-vdW-DF2": 648.0, "r²SCAN+rVV10": 673.0, "optB88-vdW": 598.0}, {"member": "NiCp2", "note": "None up to 923 K in RPBE. With shared crowding, 623 K. The cycles already deposit from 498 K in r²SCAN+rVV10 (solid C) and 548 K in optB88-vdW (solid C), and only the favouring of that solid keeps this from counting. How much of it would form wasn't calculated. At 350 °C rev-vdW-DF2 favours solid C after NiCp2, by 1.00 eV an atom. The model keeps such atoms on top, for another dose to remove, so a real film may be less pure, or that solid. With no Hubbard U, rev-vdW-DF2 forms NiO from its elements with a static energy of -1.50 eV, 40% less in size than r²SCAN+rVV10's -2.51, so it may miss an oxide. The precursor's carbon has no sink in the model's main runs, so any that stays shuts the face, and limits the growth by assumption. A lack of deposition by the precursor alone, or a window's upper end, is therefore no sign that it's stable. In the other limit, if its carbon can also become graphite with no barrier, which may be too easy, the precursor alone first goes on depositing at 275 °C in rev-vdW-DF2. Only bare C atoms and chains become graphite, so any other fragments can jam the face, and delay that by over 100 K.", "rev-vdW-DF2": 548.0, "r²SCAN+rVV10": 548.0, "optB88-vdW": 573.0}], "agreement": {"margin": 25.0, "all methods but RPBE": {"on_each_member's_sign": {"agree": 9, "disagree": 0}, "on_each_pair's_order": {"agree": 11, "disagree": 0, "too_close_to_tell": 25}}, "all methods": {"on_each_member's_sign": {"agree": 9, "disagree": 0}, "on_each_pair's_order": {"agree": 11, "disagree": 0, "too_close_to_tell": 25}}, "rev-vdW-DF2 against r²SCAN+rVV10": {"on_each_member's_sign": {"agree": 9, "disagree": 0}, "on_each_pair's_order": {"agree": 15, "disagree": 0, "too_close_to_tell": 21}, "mean_difference": 0.0, "mean_absolute_difference_as_percent_of_the_mean_size": 3.1, "mean_absolute_difference_in_changes_between_members_as_percent_of_their_mean_size": 31.6}, "optB88-vdW against r²SCAN+rVV10": {"on_each_member's_sign": {"agree": 8, "disagree": 0}, "on_each_pair's_order": {"agree": 10, "disagree": 0, "too_close_to_tell": 18}, "mean_difference": 0.0, "mean_absolute_difference_as_percent_of_the_mean_size": 4.6, "mean_absolute_difference_in_changes_between_members_as_percent_of_their_mean_size": 43.3}, "RPBE against r²SCAN+rVV10": {"on_each_member's_sign": {"agree": 2, "disagree": 0}, "on_each_pair's_order": {"agree": 1, "disagree": 0}, "mean_difference": 138.0, "mean_absolute_difference_as_percent_of_the_mean_size": 41.9, "mean_absolute_difference_in_changes_between_members_as_percent_of_their_mean_size": 250.0}}}, {"quantity": "the lowest temperature at which the precursor by itself goes on depositing its metal, or a carbide, nitride, oxide or phosphide of it, in K", "methods_and_checks": ["Our own mean-field simulations of thermal ALD on one face of the film, every 25 °C from 50 to 650 °C, with rate constants from plane-wave DFT: rev-vdW-DF2's structures and vibrations, and each functional's single points. Doses are 10 Pa of the precursor for 2 s and 100 Pa of each co-reactant for 10 s. optB88-vdW is close kin to rev-vdW-DF2, and RPBE has no dispersion, which can give a molecule a false barrier to landing. The model has only the film's own surface and buries free carbon only where a quantity says so, so it can miss the decomposition that ends a real window. It assumes that by-products never return, so that an uphill cycle can run, that a dose of Si or B limits itself, and that just one layer of a compound film can react in a cycle, and mixes freely. It also assumes that H and a co-reactant's own species don't crowd the precursor's, though in DFT's layers they do. Many windows rest on that, so a note gives rev-vdW-DF2's value with shared crowding where it differs. Each cycle has its own list of steps, whose choice can change a carbon-bearing precursor's growth hundreds of times, and decide whether there is any. A full layer can jam, since a step's products need their whole size in it, which can give a false lack of growth. Growth can be very sensitive to those sizes: making one residue 7% smaller cut one cycle's a hundredfold, and giving fragments that differ only in H their own sizes, in place of one, moved some onsets by over 200 K, in several functionals alike. Growth counts as the film's where it's near its composition, the precursor doesn't go on depositing with its residues, and no one foreign solid stays favoured, with over one atom a nm² of its foreign elements on the face, through all the doses (in unlimited growth, the precursor's) of the last cycle, or of most of the last ones where they swing. One usually is after some dose, so a real film may be impure. Growth doesn't count as self-limited where a longer dose of the precursor, or of a co-reactant with Al or Zn, was found to raise the deposit steeply, to several layers. All four functionals put every checked deposition from a halide, a carbonyl or RuO4 too far uphill, by about half of its enthalpy's mean size, so a lack of growth, or etching, may be false even where they agree. This model missed our pass mark against published processes (70% of each outcome right, and temperatures within 50 K, better than guessing their median and 75% in order). So did an earlier version, whose cases guided its changes. It ran at its own doses, on flat faces, and is fitted to no case, but wasn't built blind to any. Growth counted, self-limited or not, at any temperature that the paper tried, unless one foreign solid stayed favoured. The figures are rev-vdW-DF2's. Its new cases are too few for a pass. Of 6 processes that grew the metal, it grew it in 3, but all of those are just old cases with one more dose. In 6 that grew an oxide or a nitride, it grew no metal, but nothing else either. For 7 precursors, its temperatures of decomposition were a mean 219 K from the published ones (42% of the absolute temperature; +162 K with its sign), or 120 K (23%; +40 K) if their carbon can become graphite, against 85 K for guessing their median. Many of the published ones are only upper bounds, and one is disputed. On the old cases, which are no test of the changes, it grew the metal in 19 of the 24 that did (RPBE in 4, and rev-vdW-DF2 in 2 if every adsorbate crowds every other), and wrongly in 3 of the 11 that didn't. It was off by 78 K (16%; +58 K) in 18 lowest reported temperatures of growth, against 47 K for guessing, and by 267 K (50%; +255 K) in 8 of decomposition, or 126 K (24%; +37 K) with graphite, against 86 K. Temperatures outside 50 to 650 °C count as those ends, and without graphite 9 of the 15 precursors didn't decompose below 650 °C. Most of the processes that grew the metal burn the ligands of Ru, Rh or Ir, and none confirms the model's growth from a chloride, or of a silicide or an aluminide. The model also missed our pass mark on published processes for Co, Cu, Ni, Pt, W and four nitrides, with no silicide or aluminide among them. They were listed beforehand, but the model was then changed after runs on closely related cycles, and a few weren't calculated. In rev-vdW-DF2 it grew the metal in 13 of 15 that did (7 if every adsorbate crowds every other, and 4 in RPBE), though two of those were only a Cu precursor's own decomposition. The count stayed at 13 until more of nitrogen's steps were added, which made it 14, but that came after these results had been seen, so the gain is no test. It grew the metal in just 2 of 12 more that had been set aside as poorer tests. It grew a conducting nitride in 2 of 10 that did, and only from 450 °C. Of 28 that gave an oxide, another nitride or nothing, it wrongly grew the conductor in 11 (4 with that crowding), and nothing in 14. With O₂ or O₃ as the only co-reactant, all 12 processes of Co, Cu, Ni and W really gave oxides, but it gave the metal in 7. It was off by a mean 122 K (23% of the absolute temperature; +89 K with its sign) in 11 lowest reported temperatures of growth, most of all on the nitrides, against 79 K for guessing their median. In 11 temperatures of decomposition, many only bounds and none on Cu or Ni, it was off by 264 K (51%; +264 K), or 135 K (26%; +84 K) with graphite, against 66 K. Those figures count as 650 °C the 2 that didn't grow below that, and the 7 that didn't decompose (1 with graphite)."], "members": [{"member": "Ni(CH2CHCH2)2", "note": "No temperature can be given in RPBE. With shared crowding, 473 K. The precursor's carbon has no sink in the model's main runs, so any that stays shuts the face, and limits the growth by assumption. A lack of deposition by the precursor alone, or a window's upper end, is therefore no sign that it's stable. In the other limit, if its carbon can also become graphite with no barrier, which may be too easy, the precursor alone first goes on depositing at 150 °C in rev-vdW-DF2. Only bare C atoms and chains become graphite, so any other fragments can jam the face, and delay that by over 100 K.", "rev-vdW-DF2": 498.0, "r²SCAN+rVV10": 573.0, "optB88-vdW": 473.0}, {"member": "Ni(CH2CHCH2)Cp", "note": "No temperature can be given in RPBE. With shared crowding, 798 K. The precursor's carbon has no sink in the model's main runs, so any that stays shuts the face, and limits the growth by assumption. A lack of deposition by the precursor alone, or a window's upper end, is therefore no sign that it's stable. In the other limit, if its carbon can also become graphite with no barrier, which may be too easy, the precursor alone first goes on depositing at 300 °C in rev-vdW-DF2. Only bare C atoms and chains become graphite, so any other fragments can jam the face, and delay that by over 100 K.", "rev-vdW-DF2": 823.0, "r²SCAN+rVV10": 873.0, "optB88-vdW": 798.0}, {"member": "Ni(CO)4", "note": "Perhaps lower in RPBE. With no Hubbard U, rev-vdW-DF2 forms NiO from its elements with a static energy of -1.50 eV, 40% less in size than r²SCAN+rVV10's -2.51, so it may miss an oxide. The precursor's carbon has no sink in the model's main runs, so any that stays shuts the face, and limits the growth by assumption. A lack of deposition by the precursor alone, or a window's upper end, is therefore no sign that it's stable. In the other limit, if its carbon can also become graphite with no barrier, which may be too easy, the precursor alone first goes on depositing at 75 °C in rev-vdW-DF2. Only bare C atoms and chains become graphite, so any other fragments can jam the face, and delay that by over 100 K.", "rev-vdW-DF2": 348.0, "r²SCAN+rVV10": 348.0, "optB88-vdW": 348.0, "RPBE": 323.0}, {"member": "Ni(EtCp)2", "note": "No temperature can be given in rev-vdW-DF2, r²SCAN+rVV10, optB88-vdW and RPBE. The precursor's carbon has no sink in the model's main runs, so any that stays shuts the face, and limits the growth by assumption. A lack of deposition by the precursor alone, or a window's upper end, is therefore no sign that it's stable. In the other limit, if its carbon can also become graphite with no barrier, which may be too easy, the precursor alone first goes on depositing at 350 °C in rev-vdW-DF2. Only bare C atoms and chains become graphite, so any other fragments can jam the face, and delay that by over 100 K."}, {"member": "Ni(Me-amd)2", "note": "No temperature can be given in rev-vdW-DF2, r²SCAN+rVV10, optB88-vdW and RPBE. The precursor's carbon has no sink in the model's main runs, so any that stays shuts the face, and limits the growth by assumption. A lack of deposition by the precursor alone, or a window's upper end, is therefore no sign that it's stable. In the other limit, if its carbon can also become graphite with no barrier, which may be too easy, the precursor alone first goes on depositing at 300 °C in rev-vdW-DF2. Only bare C atoms and chains become graphite, so any other fragments can jam the face, and delay that by over 100 K."}, {"member": "Ni(acac)2", "note": "No temperature can be given in rev-vdW-DF2, r²SCAN+rVV10, optB88-vdW and RPBE. With no Hubbard U, rev-vdW-DF2 forms NiO from its elements with a static energy of -1.50 eV, 40% less in size than r²SCAN+rVV10's -2.51, so it may miss an oxide. The precursor's carbon has no sink in the model's main runs, so any that stays shuts the face, and limits the growth by assumption. A lack of deposition by the precursor alone, or a window's upper end, is therefore no sign that it's stable. In the other limit, if its carbon can also become graphite with no barrier, which may be too easy, the precursor alone first goes on depositing at 225 °C in rev-vdW-DF2. Only bare C atoms and chains become graphite, so any other fragments can jam the face, and delay that by over 100 K."}, {"member": "Ni(dmap)2", "note": "No temperature can be given in r²SCAN+rVV10 and RPBE. With shared crowding, 473 K. With no Hubbard U, rev-vdW-DF2 forms NiO from its elements with a static energy of -1.50 eV, 40% less in size than r²SCAN+rVV10's -2.51, so it may miss an oxide. The precursor's carbon has no sink in the model's main runs, so any that stays shuts the face, and limits the growth by assumption. A lack of deposition by the precursor alone, or a window's upper end, is therefore no sign that it's stable. In the other limit, if its carbon can also become graphite with no barrier, which may be too easy, the precursor alone first goes on depositing at 150 °C in rev-vdW-DF2. Only bare C atoms and chains become graphite, so any other fragments can jam the face, and delay that by over 100 K.", "rev-vdW-DF2": 448.0, "optB88-vdW": 448.0}, {"member": "Ni(iPr-dad)2", "note": "No temperature can be given in rev-vdW-DF2, r²SCAN+rVV10, optB88-vdW and RPBE. The precursor's carbon has no sink in the model's main runs, so any that stays shuts the face, and limits the growth by assumption. A lack of deposition by the precursor alone, or a window's upper end, is therefore no sign that it's stable. In the other limit, if its carbon can also become graphite with no barrier, which may be too easy, the precursor alone first goes on depositing at 200 °C in rev-vdW-DF2. Only bare C atoms and chains become graphite, so any other fragments can jam the face, and delay that by over 100 K."}, {"member": "Ni(tmeda)Cl2", "note": "No temperature can be given in r²SCAN+rVV10. With shared crowding, 798 K. The precursor's carbon has no sink in the model's main runs, so any that stays shuts the face, and limits the growth by assumption. A lack of deposition by the precursor alone, or a window's upper end, is therefore no sign that it's stable. In the other limit, if its carbon can also become graphite with no barrier, which may be too easy, the precursor alone first goes on depositing at 500 °C in rev-vdW-DF2. Only bare C atoms and chains become graphite, so any other fragments can jam the face, and delay that by over 100 K. Each functional takes free Ni(tmeda)Cl2 at its own lowest spin, with 0 unpaired electrons in rev-vdW-DF2, but 2 in r²SCAN+rVV10 and 2 in RPBE. On the face they all began from rev-vdW-DF2's spin, so one that favours another may bind it too weakly, by up to several tenths of an eV.", "rev-vdW-DF2": 773.0, "optB88-vdW": 823.0, "RPBE": 623.0}, {"member": "NiCp(NO)", "note": "With shared crowding, 823 K. With no Hubbard U, rev-vdW-DF2 forms NiO from its elements with a static energy of -1.50 eV, 40% less in size than r²SCAN+rVV10's -2.51, so it may miss an oxide. The precursor's carbon has no sink in the model's main runs, so any that stays shuts the face, and limits the growth by assumption. A lack of deposition by the precursor alone, or a window's upper end, is therefore no sign that it's stable. In the other limit, if its carbon can also become graphite with no barrier, which may be too easy, the precursor alone first goes on depositing at 300 °C in rev-vdW-DF2. Only bare C atoms and chains become graphite, so any other fragments can jam the face, and delay that by over 100 K.", "rev-vdW-DF2": 798.0, "r²SCAN+rVV10": 773.0, "optB88-vdW": 798.0, "RPBE": 673.0}, {"member": "NiCp2", "note": "No temperature can be given in rev-vdW-DF2, r²SCAN+rVV10, optB88-vdW and RPBE. The precursor's carbon has no sink in the model's main runs, so any that stays shuts the face, and limits the growth by assumption. A lack of deposition by the precursor alone, or a window's upper end, is therefore no sign that it's stable. In the other limit, if its carbon can also become graphite with no barrier, which may be too easy, the precursor alone first goes on depositing at 275 °C in rev-vdW-DF2. Only bare C atoms and chains become graphite, so any other fragments can jam the face, and delay that by over 100 K."}], "agreement": {"margin": 25.0, "all methods but RPBE": {"on_each_member's_sign": {"agree": 6, "disagree": 0}, "on_each_pair's_order": {"agree": 11, "disagree": 0, "too_close_to_tell": 4}}, "all methods": {"on_each_member's_sign": {"agree": 6, "disagree": 0}, "on_each_pair's_order": {"agree": 11, "disagree": 0, "too_close_to_tell": 4}}, "optB88-vdW against rev-vdW-DF2": {"on_each_member's_sign": {"agree": 6, "disagree": 0}, "on_each_pair's_order": {"agree": 11, "disagree": 0, "too_close_to_tell": 4}, "mean_difference": 0.0, "mean_absolute_difference_as_percent_of_the_mean_size": 2.7, "mean_absolute_difference_in_changes_between_members_as_percent_of_their_mean_size": 12.2}, "r²SCAN+rVV10 against rev-vdW-DF2": {"on_each_member's_sign": {"agree": 4, "disagree": 0}, "on_each_pair's_order": {"agree": 5, "disagree": 0, "too_close_to_tell": 1}, "mean_difference": 25.0, "mean_absolute_difference_as_percent_of_the_mean_size": 6.1, "mean_absolute_difference_in_changes_between_members_as_percent_of_their_mean_size": 20.3}, "RPBE against rev-vdW-DF2": {"on_each_member's_sign": {"agree": 3, "disagree": 0}, "on_each_pair's_order": {"agree": 2, "disagree": 0, "too_close_to_tell": 1}, "mean_difference": -100.0, "mean_absolute_difference_as_percent_of_the_mean_size": 15.6, "mean_absolute_difference_in_changes_between_members_as_percent_of_their_mean_size": 27.8}}}, {"quantity": "the lowest temperature at which one dose of the precursor by itself leaves a C atom a nm² in broken ligands, in K", "methods_and_checks": ["Our own mean-field simulations of thermal ALD on one face of the film, every 25 °C from 50 to 650 °C, with rate constants from plane-wave DFT: rev-vdW-DF2's structures and vibrations, and each functional's single points. Doses are 10 Pa of the precursor for 2 s and 100 Pa of each co-reactant for 10 s. optB88-vdW is close kin to rev-vdW-DF2, and RPBE has no dispersion, which can give a molecule a false barrier to landing. The model has only the film's own surface and buries free carbon only where a quantity says so, so it can miss the decomposition that ends a real window. It assumes that by-products never return, so that an uphill cycle can run, that a dose of Si or B limits itself, and that just one layer of a compound film can react in a cycle, and mixes freely. It also assumes that H and a co-reactant's own species don't crowd the precursor's, though in DFT's layers they do. Many windows rest on that, so a note gives rev-vdW-DF2's value with shared crowding where it differs. Each cycle has its own list of steps, whose choice can change a carbon-bearing precursor's growth hundreds of times, and decide whether there is any. A full layer can jam, since a step's products need their whole size in it, which can give a false lack of growth. Growth can be very sensitive to those sizes: making one residue 7% smaller cut one cycle's a hundredfold, and giving fragments that differ only in H their own sizes, in place of one, moved some onsets by over 200 K, in several functionals alike. Growth counts as the film's where it's near its composition, the precursor doesn't go on depositing with its residues, and no one foreign solid stays favoured, with over one atom a nm² of its foreign elements on the face, through all the doses (in unlimited growth, the precursor's) of the last cycle, or of most of the last ones where they swing. One usually is after some dose, so a real film may be impure. Growth doesn't count as self-limited where a longer dose of the precursor, or of a co-reactant with Al or Zn, was found to raise the deposit steeply, to several layers. All four functionals put every checked deposition from a halide, a carbonyl or RuO4 too far uphill, by about half of its enthalpy's mean size, so a lack of growth, or etching, may be false even where they agree. This model missed our pass mark against published processes (70% of each outcome right, and temperatures within 50 K, better than guessing their median and 75% in order). So did an earlier version, whose cases guided its changes. It ran at its own doses, on flat faces, and is fitted to no case, but wasn't built blind to any. Growth counted, self-limited or not, at any temperature that the paper tried, unless one foreign solid stayed favoured. The figures are rev-vdW-DF2's. Its new cases are too few for a pass. Of 6 processes that grew the metal, it grew it in 3, but all of those are just old cases with one more dose. In 6 that grew an oxide or a nitride, it grew no metal, but nothing else either. For 7 precursors, its temperatures of decomposition were a mean 219 K from the published ones (42% of the absolute temperature; +162 K with its sign), or 120 K (23%; +40 K) if their carbon can become graphite, against 85 K for guessing their median. Many of the published ones are only upper bounds, and one is disputed. On the old cases, which are no test of the changes, it grew the metal in 19 of the 24 that did (RPBE in 4, and rev-vdW-DF2 in 2 if every adsorbate crowds every other), and wrongly in 3 of the 11 that didn't. It was off by 78 K (16%; +58 K) in 18 lowest reported temperatures of growth, against 47 K for guessing, and by 267 K (50%; +255 K) in 8 of decomposition, or 126 K (24%; +37 K) with graphite, against 86 K. Temperatures outside 50 to 650 °C count as those ends, and without graphite 9 of the 15 precursors didn't decompose below 650 °C. Most of the processes that grew the metal burn the ligands of Ru, Rh or Ir, and none confirms the model's growth from a chloride, or of a silicide or an aluminide. The model also missed our pass mark on published processes for Co, Cu, Ni, Pt, W and four nitrides, with no silicide or aluminide among them. They were listed beforehand, but the model was then changed after runs on closely related cycles, and a few weren't calculated. In rev-vdW-DF2 it grew the metal in 13 of 15 that did (7 if every adsorbate crowds every other, and 4 in RPBE), though two of those were only a Cu precursor's own decomposition. The count stayed at 13 until more of nitrogen's steps were added, which made it 14, but that came after these results had been seen, so the gain is no test. It grew the metal in just 2 of 12 more that had been set aside as poorer tests. It grew a conducting nitride in 2 of 10 that did, and only from 450 °C. Of 28 that gave an oxide, another nitride or nothing, it wrongly grew the conductor in 11 (4 with that crowding), and nothing in 14. With O₂ or O₃ as the only co-reactant, all 12 processes of Co, Cu, Ni and W really gave oxides, but it gave the metal in 7. It was off by a mean 122 K (23% of the absolute temperature; +89 K with its sign) in 11 lowest reported temperatures of growth, most of all on the nitrides, against 79 K for guessing their median. In 11 temperatures of decomposition, many only bounds and none on Cu or Ni, it was off by 264 K (51%; +264 K), or 135 K (26%; +84 K) with graphite, against 66 K. Those figures count as 650 °C the 2 that didn't grow below that, and the 7 that didn't decompose (1 with graphite)."], "members": [{"member": "Ni(CH2CHCH2)2", "note": "Perhaps lower in rev-vdW-DF2, r²SCAN+rVV10 and optB88-vdW. The precursor's carbon has no sink in the model's main runs, so any that stays shuts the face, and limits the growth by assumption. A lack of deposition by the precursor alone, or a window's upper end, is therefore no sign that it's stable. In the other limit, if its carbon can also become graphite with no barrier, which may be too easy, the precursor alone first goes on depositing at 150 °C in rev-vdW-DF2. Only bare C atoms and chains become graphite, so any other fragments can jam the face, and delay that by over 100 K.", "rev-vdW-DF2": 323.0, "r²SCAN+rVV10": 323.0, "optB88-vdW": 323.0, "RPBE": 923.0}, {"member": "Ni(CH2CHCH2)Cp", "note": "None up to 923 K in RPBE. Perhaps lower in rev-vdW-DF2, r²SCAN+rVV10 and optB88-vdW. The precursor's carbon has no sink in the model's main runs, so any that stays shuts the face, and limits the growth by assumption. A lack of deposition by the precursor alone, or a window's upper end, is therefore no sign that it's stable. In the other limit, if its carbon can also become graphite with no barrier, which may be too easy, the precursor alone first goes on depositing at 300 °C in rev-vdW-DF2. Only bare C atoms and chains become graphite, so any other fragments can jam the face, and delay that by over 100 K.", "rev-vdW-DF2": 323.0, "r²SCAN+rVV10": 323.0, "optB88-vdW": 323.0}, {"member": "Ni(CO)4", "note": "None up to 923 K in rev-vdW-DF2, r²SCAN+rVV10, optB88-vdW and RPBE. With no Hubbard U, rev-vdW-DF2 forms NiO from its elements with a static energy of -1.50 eV, 40% less in size than r²SCAN+rVV10's -2.51, so it may miss an oxide. The precursor's carbon has no sink in the model's main runs, so any that stays shuts the face, and limits the growth by assumption. A lack of deposition by the precursor alone, or a window's upper end, is therefore no sign that it's stable. In the other limit, if its carbon can also become graphite with no barrier, which may be too easy, the precursor alone first goes on depositing at 75 °C in rev-vdW-DF2. Only bare C atoms and chains become graphite, so any other fragments can jam the face, and delay that by over 100 K."}, {"member": "Ni(EtCp)2", "note": "None up to 923 K in RPBE. Perhaps lower in rev-vdW-DF2, r²SCAN+rVV10 and optB88-vdW. The precursor's carbon has no sink in the model's main runs, so any that stays shuts the face, and limits the growth by assumption. A lack of deposition by the precursor alone, or a window's upper end, is therefore no sign that it's stable. In the other limit, if its carbon can also become graphite with no barrier, which may be too easy, the precursor alone first goes on depositing at 350 °C in rev-vdW-DF2. Only bare C atoms and chains become graphite, so any other fragments can jam the face, and delay that by over 100 K.", "rev-vdW-DF2": 323.0, "r²SCAN+rVV10": 323.0, "optB88-vdW": 323.0}, {"member": "Ni(Me-amd)2", "note": "None up to 923 K in RPBE. Perhaps lower in rev-vdW-DF2, r²SCAN+rVV10 and optB88-vdW. The precursor's carbon has no sink in the model's main runs, so any that stays shuts the face, and limits the growth by assumption. A lack of deposition by the precursor alone, or a window's upper end, is therefore no sign that it's stable. In the other limit, if its carbon can also become graphite with no barrier, which may be too easy, the precursor alone first goes on depositing at 300 °C in rev-vdW-DF2. Only bare C atoms and chains become graphite, so any other fragments can jam the face, and delay that by over 100 K.", "rev-vdW-DF2": 323.0, "r²SCAN+rVV10": 323.0, "optB88-vdW": 323.0}, {"member": "Ni(acac)2", "note": "None up to 923 K in RPBE. Perhaps lower in rev-vdW-DF2, r²SCAN+rVV10 and optB88-vdW. With no Hubbard U, rev-vdW-DF2 forms NiO from its elements with a static energy of -1.50 eV, 40% less in size than r²SCAN+rVV10's -2.51, so it may miss an oxide. The precursor's carbon has no sink in the model's main runs, so any that stays shuts the face, and limits the growth by assumption. A lack of deposition by the precursor alone, or a window's upper end, is therefore no sign that it's stable. In the other limit, if its carbon can also become graphite with no barrier, which may be too easy, the precursor alone first goes on depositing at 225 °C in rev-vdW-DF2. Only bare C atoms and chains become graphite, so any other fragments can jam the face, and delay that by over 100 K.", "rev-vdW-DF2": 323.0, "r²SCAN+rVV10": 323.0, "optB88-vdW": 323.0}, {"member": "Ni(dmap)2", "note": "None up to 923 K in RPBE. Perhaps lower in rev-vdW-DF2, r²SCAN+rVV10 and optB88-vdW. With no Hubbard U, rev-vdW-DF2 forms NiO from its elements with a static energy of -1.50 eV, 40% less in size than r²SCAN+rVV10's -2.51, so it may miss an oxide. The precursor's carbon has no sink in the model's main runs, so any that stays shuts the face, and limits the growth by assumption. A lack of deposition by the precursor alone, or a window's upper end, is therefore no sign that it's stable. In the other limit, if its carbon can also become graphite with no barrier, which may be too easy, the precursor alone first goes on depositing at 150 °C in rev-vdW-DF2. Only bare C atoms and chains become graphite, so any other fragments can jam the face, and delay that by over 100 K.", "rev-vdW-DF2": 323.0, "r²SCAN+rVV10": 323.0, "optB88-vdW": 323.0}, {"member": "Ni(iPr-dad)2", "note": "None up to 923 K in RPBE. Perhaps lower in rev-vdW-DF2, r²SCAN+rVV10 and optB88-vdW. The precursor's carbon has no sink in the model's main runs, so any that stays shuts the face, and limits the growth by assumption. A lack of deposition by the precursor alone, or a window's upper end, is therefore no sign that it's stable. In the other limit, if its carbon can also become graphite with no barrier, which may be too easy, the precursor alone first goes on depositing at 200 °C in rev-vdW-DF2. Only bare C atoms and chains become graphite, so any other fragments can jam the face, and delay that by over 100 K.", "rev-vdW-DF2": 323.0, "r²SCAN+rVV10": 323.0, "optB88-vdW": 323.0}, {"member": "Ni(tmeda)Cl2", "note": "With shared crowding, 723 K. The precursor's carbon has no sink in the model's main runs, so any that stays shuts the face, and limits the growth by assumption. A lack of deposition by the precursor alone, or a window's upper end, is therefore no sign that it's stable. In the other limit, if its carbon can also become graphite with no barrier, which may be too easy, the precursor alone first goes on depositing at 500 °C in rev-vdW-DF2. Only bare C atoms and chains become graphite, so any other fragments can jam the face, and delay that by over 100 K. Each functional takes free Ni(tmeda)Cl2 at its own lowest spin, with 0 unpaired electrons in rev-vdW-DF2, but 2 in r²SCAN+rVV10 and 2 in RPBE. On the face they all began from rev-vdW-DF2's spin, so one that favours another may bind it too weakly, by up to several tenths of an eV.", "rev-vdW-DF2": 698.0, "r²SCAN+rVV10": 773.0, "optB88-vdW": 748.0, "RPBE": 423.0}, {"member": "NiCp(NO)", "note": "Perhaps lower in rev-vdW-DF2, r²SCAN+rVV10 and optB88-vdW. With no Hubbard U, rev-vdW-DF2 forms NiO from its elements with a static energy of -1.50 eV, 40% less in size than r²SCAN+rVV10's -2.51, so it may miss an oxide. The precursor's carbon has no sink in the model's main runs, so any that stays shuts the face, and limits the growth by assumption. A lack of deposition by the precursor alone, or a window's upper end, is therefore no sign that it's stable. In the other limit, if its carbon can also become graphite with no barrier, which may be too easy, the precursor alone first goes on depositing at 300 °C in rev-vdW-DF2. Only bare C atoms and chains become graphite, so any other fragments can jam the face, and delay that by over 100 K.", "rev-vdW-DF2": 323.0, "r²SCAN+rVV10": 323.0, "optB88-vdW": 323.0, "RPBE": 448.0}, {"member": "NiCp2", "note": "None up to 923 K in RPBE. Perhaps lower in rev-vdW-DF2, r²SCAN+rVV10 and optB88-vdW. With shared crowding, 348 K. The precursor's carbon has no sink in the model's main runs, so any that stays shuts the face, and limits the growth by assumption. A lack of deposition by the precursor alone, or a window's upper end, is therefore no sign that it's stable. In the other limit, if its carbon can also become graphite with no barrier, which may be too easy, the precursor alone first goes on depositing at 275 °C in rev-vdW-DF2. Only bare C atoms and chains become graphite, so any other fragments can jam the face, and delay that by over 100 K.", "rev-vdW-DF2": 323.0, "r²SCAN+rVV10": 323.0, "optB88-vdW": 323.0}], "agreement": {"margin": 25.0, "all methods but RPBE": {"on_each_member's_sign": {"agree": 10, "disagree": 0}, "on_each_pair's_order": {"agree": 9, "disagree": 0, "too_close_to_tell": 36}}, "all methods": {"on_each_member's_sign": {"agree": 10, "disagree": 0}, "on_each_pair's_order": {"agree": 7, "disagree": 1, "too_close_to_tell": 37}}, "r²SCAN+rVV10 against rev-vdW-DF2": {"on_each_member's_sign": {"agree": 10, "disagree": 0}, "on_each_pair's_order": {"agree": 9, "disagree": 0, "too_close_to_tell": 36}, "mean_difference": 7.5, "mean_absolute_difference_as_percent_of_the_mean_size": 2.1, "mean_absolute_difference_in_changes_between_members_as_percent_of_their_mean_size": 20.0}, "optB88-vdW against rev-vdW-DF2": {"on_each_member's_sign": {"agree": 10, "disagree": 0}, "on_each_pair's_order": {"agree": 9, "disagree": 0, "too_close_to_tell": 36}, "mean_difference": 5.0, "mean_absolute_difference_as_percent_of_the_mean_size": 1.4, "mean_absolute_difference_in_changes_between_members_as_percent_of_their_mean_size": 13.3}, "RPBE against rev-vdW-DF2": {"on_each_member's_sign": {"agree": 3, "disagree": 0}, "on_each_pair's_order": {"agree": 0, "disagree": 1, "too_close_to_tell": 2}, "mean_difference": 150.0, "mean_absolute_difference_as_percent_of_the_mean_size": 74.4, "mean_absolute_difference_in_changes_between_members_as_percent_of_their_mean_size": 233.3}}}, {"quantity": "the lowest temperature at which the precursor by itself goes on depositing if its carbon can also become graphite with no barrier, in K", "methods_and_checks": ["Our own mean-field simulations of thermal ALD on one face of the film, every 25 °C from 50 to 650 °C, with rate constants from plane-wave DFT: rev-vdW-DF2's structures and vibrations, and each functional's single points. Doses are 10 Pa of the precursor for 2 s and 100 Pa of each co-reactant for 10 s. optB88-vdW is close kin to rev-vdW-DF2, and RPBE has no dispersion, which can give a molecule a false barrier to landing. The model has only the film's own surface and buries free carbon only where a quantity says so, so it can miss the decomposition that ends a real window. It assumes that by-products never return, so that an uphill cycle can run, that a dose of Si or B limits itself, and that just one layer of a compound film can react in a cycle, and mixes freely. It also assumes that H and a co-reactant's own species don't crowd the precursor's, though in DFT's layers they do. Many windows rest on that, so a note gives rev-vdW-DF2's value with shared crowding where it differs. Each cycle has its own list of steps, whose choice can change a carbon-bearing precursor's growth hundreds of times, and decide whether there is any. A full layer can jam, since a step's products need their whole size in it, which can give a false lack of growth. Growth can be very sensitive to those sizes: making one residue 7% smaller cut one cycle's a hundredfold, and giving fragments that differ only in H their own sizes, in place of one, moved some onsets by over 200 K, in several functionals alike. Growth counts as the film's where it's near its composition, the precursor doesn't go on depositing with its residues, and no one foreign solid stays favoured, with over one atom a nm² of its foreign elements on the face, through all the doses (in unlimited growth, the precursor's) of the last cycle, or of most of the last ones where they swing. One usually is after some dose, so a real film may be impure. Growth doesn't count as self-limited where a longer dose of the precursor, or of a co-reactant with Al or Zn, was found to raise the deposit steeply, to several layers. All four functionals put every checked deposition from a halide, a carbonyl or RuO4 too far uphill, by about half of its enthalpy's mean size, so a lack of growth, or etching, may be false even where they agree. This model missed our pass mark against published processes (70% of each outcome right, and temperatures within 50 K, better than guessing their median and 75% in order). So did an earlier version, whose cases guided its changes. It ran at its own doses, on flat faces, and is fitted to no case, but wasn't built blind to any. Growth counted, self-limited or not, at any temperature that the paper tried, unless one foreign solid stayed favoured. The figures are rev-vdW-DF2's. Its new cases are too few for a pass. Of 6 processes that grew the metal, it grew it in 3, but all of those are just old cases with one more dose. In 6 that grew an oxide or a nitride, it grew no metal, but nothing else either. For 7 precursors, its temperatures of decomposition were a mean 219 K from the published ones (42% of the absolute temperature; +162 K with its sign), or 120 K (23%; +40 K) if their carbon can become graphite, against 85 K for guessing their median. Many of the published ones are only upper bounds, and one is disputed. On the old cases, which are no test of the changes, it grew the metal in 19 of the 24 that did (RPBE in 4, and rev-vdW-DF2 in 2 if every adsorbate crowds every other), and wrongly in 3 of the 11 that didn't. It was off by 78 K (16%; +58 K) in 18 lowest reported temperatures of growth, against 47 K for guessing, and by 267 K (50%; +255 K) in 8 of decomposition, or 126 K (24%; +37 K) with graphite, against 86 K. Temperatures outside 50 to 650 °C count as those ends, and without graphite 9 of the 15 precursors didn't decompose below 650 °C. Most of the processes that grew the metal burn the ligands of Ru, Rh or Ir, and none confirms the model's growth from a chloride, or of a silicide or an aluminide. The model also missed our pass mark on published processes for Co, Cu, Ni, Pt, W and four nitrides, with no silicide or aluminide among them. They were listed beforehand, but the model was then changed after runs on closely related cycles, and a few weren't calculated. In rev-vdW-DF2 it grew the metal in 13 of 15 that did (7 if every adsorbate crowds every other, and 4 in RPBE), though two of those were only a Cu precursor's own decomposition. The count stayed at 13 until more of nitrogen's steps were added, which made it 14, but that came after these results had been seen, so the gain is no test. It grew the metal in just 2 of 12 more that had been set aside as poorer tests. It grew a conducting nitride in 2 of 10 that did, and only from 450 °C. Of 28 that gave an oxide, another nitride or nothing, it wrongly grew the conductor in 11 (4 with that crowding), and nothing in 14. With O₂ or O₃ as the only co-reactant, all 12 processes of Co, Cu, Ni and W really gave oxides, but it gave the metal in 7. It was off by a mean 122 K (23% of the absolute temperature; +89 K with its sign) in 11 lowest reported temperatures of growth, most of all on the nitrides, against 79 K for guessing their median. In 11 temperatures of decomposition, many only bounds and none on Cu or Ni, it was off by 264 K (51%; +264 K), or 135 K (26%; +84 K) with graphite, against 66 K. Those figures count as 650 °C the 2 that didn't grow below that, and the 7 that didn't decompose (1 with graphite)."], "members": [{"member": "Ni(CH2CHCH2)2", "note": "With shared crowding, 448 K. The precursor's carbon has no sink in the model's main runs, so any that stays shuts the face, and limits the growth by assumption. A lack of deposition by the precursor alone, or a window's upper end, is therefore no sign that it's stable. In the other limit, if its carbon can also become graphite with no barrier, which may be too easy, the precursor alone first goes on depositing at 150 °C in rev-vdW-DF2. Only bare C atoms and chains become graphite, so any other fragments can jam the face, and delay that by over 100 K.", "rev-vdW-DF2": 423.0, "r²SCAN+rVV10": 423.0, "optB88-vdW": 423.0, "RPBE": 848.0}, {"member": "Ni(CH2CHCH2)Cp", "note": "No temperature can be given in RPBE. With shared crowding, 598 K. The precursor's carbon has no sink in the model's main runs, so any that stays shuts the face, and limits the growth by assumption. A lack of deposition by the precursor alone, or a window's upper end, is therefore no sign that it's stable. In the other limit, if its carbon can also become graphite with no barrier, which may be too easy, the precursor alone first goes on depositing at 300 °C in rev-vdW-DF2. Only bare C atoms and chains become graphite, so any other fragments can jam the face, and delay that by over 100 K.", "rev-vdW-DF2": 573.0, "r²SCAN+rVV10": 523.0, "optB88-vdW": 573.0}, {"member": "Ni(CO)4", "note": "Perhaps lower in RPBE. With no Hubbard U, rev-vdW-DF2 forms NiO from its elements with a static energy of -1.50 eV, 40% less in size than r²SCAN+rVV10's -2.51, so it may miss an oxide. The precursor's carbon has no sink in the model's main runs, so any that stays shuts the face, and limits the growth by assumption. A lack of deposition by the precursor alone, or a window's upper end, is therefore no sign that it's stable. In the other limit, if its carbon can also become graphite with no barrier, which may be too easy, the precursor alone first goes on depositing at 75 °C in rev-vdW-DF2. Only bare C atoms and chains become graphite, so any other fragments can jam the face, and delay that by over 100 K.", "rev-vdW-DF2": 348.0, "r²SCAN+rVV10": 348.0, "optB88-vdW": 348.0, "RPBE": 323.0}, {"member": "Ni(EtCp)2", "note": "No temperature can be given in RPBE. The precursor's carbon has no sink in the model's main runs, so any that stays shuts the face, and limits the growth by assumption. A lack of deposition by the precursor alone, or a window's upper end, is therefore no sign that it's stable. In the other limit, if its carbon can also become graphite with no barrier, which may be too easy, the precursor alone first goes on depositing at 350 °C in rev-vdW-DF2. Only bare C atoms and chains become graphite, so any other fragments can jam the face, and delay that by over 100 K.", "rev-vdW-DF2": 623.0, "r²SCAN+rVV10": 598.0, "optB88-vdW": 623.0}, {"member": "Ni(Me-amd)2", "note": "No temperature can be given in RPBE. The precursor's carbon has no sink in the model's main runs, so any that stays shuts the face, and limits the growth by assumption. A lack of deposition by the precursor alone, or a window's upper end, is therefore no sign that it's stable. In the other limit, if its carbon can also become graphite with no barrier, which may be too easy, the precursor alone first goes on depositing at 300 °C in rev-vdW-DF2. Only bare C atoms and chains become graphite, so any other fragments can jam the face, and delay that by over 100 K.", "rev-vdW-DF2": 573.0, "r²SCAN+rVV10": 573.0, "optB88-vdW": 573.0}, {"member": "Ni(acac)2", "note": "No temperature can be given in RPBE. With no Hubbard U, rev-vdW-DF2 forms NiO from its elements with a static energy of -1.50 eV, 40% less in size than r²SCAN+rVV10's -2.51, so it may miss an oxide. The precursor's carbon has no sink in the model's main runs, so any that stays shuts the face, and limits the growth by assumption. A lack of deposition by the precursor alone, or a window's upper end, is therefore no sign that it's stable. In the other limit, if its carbon can also become graphite with no barrier, which may be too easy, the precursor alone first goes on depositing at 225 °C in rev-vdW-DF2. Only bare C atoms and chains become graphite, so any other fragments can jam the face, and delay that by over 100 K.", "rev-vdW-DF2": 498.0, "r²SCAN+rVV10": 473.0, "optB88-vdW": 473.0}, {"member": "Ni(dmap)2", "note": "No temperature can be given in RPBE. With shared crowding, 448 K. With no Hubbard U, rev-vdW-DF2 forms NiO from its elements with a static energy of -1.50 eV, 40% less in size than r²SCAN+rVV10's -2.51, so it may miss an oxide. The precursor's carbon has no sink in the model's main runs, so any that stays shuts the face, and limits the growth by assumption. A lack of deposition by the precursor alone, or a window's upper end, is therefore no sign that it's stable. In the other limit, if its carbon can also become graphite with no barrier, which may be too easy, the precursor alone first goes on depositing at 150 °C in rev-vdW-DF2. Only bare C atoms and chains become graphite, so any other fragments can jam the face, and delay that by over 100 K.", "rev-vdW-DF2": 423.0, "r²SCAN+rVV10": 448.0, "optB88-vdW": 423.0}, {"member": "Ni(iPr-dad)2", "note": "No temperature can be given in RPBE. With shared crowding, 498 K. The precursor's carbon has no sink in the model's main runs, so any that stays shuts the face, and limits the growth by assumption. A lack of deposition by the precursor alone, or a window's upper end, is therefore no sign that it's stable. In the other limit, if its carbon can also become graphite with no barrier, which may be too easy, the precursor alone first goes on depositing at 200 °C in rev-vdW-DF2. Only bare C atoms and chains become graphite, so any other fragments can jam the face, and delay that by over 100 K.", "rev-vdW-DF2": 473.0, "r²SCAN+rVV10": 498.0, "optB88-vdW": 498.0}, {"member": "Ni(tmeda)Cl2", "note": "With shared crowding, 798 K. The precursor's carbon has no sink in the model's main runs, so any that stays shuts the face, and limits the growth by assumption. A lack of deposition by the precursor alone, or a window's upper end, is therefore no sign that it's stable. In the other limit, if its carbon can also become graphite with no barrier, which may be too easy, the precursor alone first goes on depositing at 500 °C in rev-vdW-DF2. Only bare C atoms and chains become graphite, so any other fragments can jam the face, and delay that by over 100 K. Each functional takes free Ni(tmeda)Cl2 at its own lowest spin, with 0 unpaired electrons in rev-vdW-DF2, but 2 in r²SCAN+rVV10 and 2 in RPBE. On the face they all began from rev-vdW-DF2's spin, so one that favours another may bind it too weakly, by up to several tenths of an eV.", "rev-vdW-DF2": 773.0, "r²SCAN+rVV10": 898.0, "optB88-vdW": 773.0, "RPBE": 598.0}, {"member": "NiCp(NO)", "note": "With shared crowding, 598 K. With no Hubbard U, rev-vdW-DF2 forms NiO from its elements with a static energy of -1.50 eV, 40% less in size than r²SCAN+rVV10's -2.51, so it may miss an oxide. The precursor's carbon has no sink in the model's main runs, so any that stays shuts the face, and limits the growth by assumption. A lack of deposition by the precursor alone, or a window's upper end, is therefore no sign that it's stable. In the other limit, if its carbon can also become graphite with no barrier, which may be too easy, the precursor alone first goes on depositing at 300 °C in rev-vdW-DF2. Only bare C atoms and chains become graphite, so any other fragments can jam the face, and delay that by over 100 K.", "rev-vdW-DF2": 573.0, "r²SCAN+rVV10": 548.0, "optB88-vdW": 598.0, "RPBE": 573.0}, {"member": "NiCp2", "note": "No temperature can be given in RPBE. With shared crowding, 573 K. The precursor's carbon has no sink in the model's main runs, so any that stays shuts the face, and limits the growth by assumption. A lack of deposition by the precursor alone, or a window's upper end, is therefore no sign that it's stable. In the other limit, if its carbon can also become graphite with no barrier, which may be too easy, the precursor alone first goes on depositing at 275 °C in rev-vdW-DF2. Only bare C atoms and chains become graphite, so any other fragments can jam the face, and delay that by over 100 K.", "rev-vdW-DF2": 548.0, "r²SCAN+rVV10": 523.0, "optB88-vdW": 548.0}], "agreement": {"margin": 25.0, "all methods but RPBE": {"on_each_member's_sign": {"agree": 11, "disagree": 0}, "on_each_pair's_order": {"agree": 42, "disagree": 0, "too_close_to_tell": 13}}, "all methods": {"on_each_member's_sign": {"agree": 11, "disagree": 0}, "on_each_pair's_order": {"agree": 39, "disagree": 2, "too_close_to_tell": 14}}, "r²SCAN+rVV10 against rev-vdW-DF2": {"on_each_member's_sign": {"agree": 11, "disagree": 0}, "on_each_pair's_order": {"agree": 43, "disagree": 0, "too_close_to_tell": 12}, "mean_difference": 2.27, "mean_absolute_difference_as_percent_of_the_mean_size": 5.6, "mean_absolute_difference_in_changes_between_members_as_percent_of_their_mean_size": 35.6}, "optB88-vdW against rev-vdW-DF2": {"on_each_member's_sign": {"agree": 11, "disagree": 0}, "on_each_pair's_order": {"agree": 46, "disagree": 0, "too_close_to_tell": 9}, "mean_difference": 2.27, "mean_absolute_difference_as_percent_of_the_mean_size": 1.3, "mean_absolute_difference_in_changes_between_members_as_percent_of_their_mean_size": 9.6}, "RPBE against rev-vdW-DF2": {"on_each_member's_sign": {"agree": 4, "disagree": 0}, "on_each_pair's_order": {"agree": 3, "disagree": 2, "too_close_to_tell": 1}, "mean_difference": 56.2, "mean_absolute_difference_as_percent_of_the_mean_size": 29.5, "mean_absolute_difference_in_changes_between_members_as_percent_of_their_mean_size": 128.1}}}, {"quantity": "the width of the film's window of self-limited growth up to 400 °C, in K (25 for each temperature in it)", "methods_and_checks": ["Our own mean-field simulations of thermal ALD on one face of the film, every 25 °C from 50 to 650 °C, with rate constants from plane-wave DFT: rev-vdW-DF2's structures and vibrations, and each functional's single points. Doses are 10 Pa of the precursor for 2 s and 100 Pa of each co-reactant for 10 s. optB88-vdW is close kin to rev-vdW-DF2, and RPBE has no dispersion, which can give a molecule a false barrier to landing. The model has only the film's own surface and buries free carbon only where a quantity says so, so it can miss the decomposition that ends a real window. It assumes that by-products never return, so that an uphill cycle can run, that a dose of Si or B limits itself, and that just one layer of a compound film can react in a cycle, and mixes freely. It also assumes that H and a co-reactant's own species don't crowd the precursor's, though in DFT's layers they do. Many windows rest on that, so a note gives rev-vdW-DF2's value with shared crowding where it differs. Each cycle has its own list of steps, whose choice can change a carbon-bearing precursor's growth hundreds of times, and decide whether there is any. A full layer can jam, since a step's products need their whole size in it, which can give a false lack of growth. Growth can be very sensitive to those sizes: making one residue 7% smaller cut one cycle's a hundredfold, and giving fragments that differ only in H their own sizes, in place of one, moved some onsets by over 200 K, in several functionals alike. Growth counts as the film's where it's near its composition, the precursor doesn't go on depositing with its residues, and no one foreign solid stays favoured, with over one atom a nm² of its foreign elements on the face, through all the doses (in unlimited growth, the precursor's) of the last cycle, or of most of the last ones where they swing. One usually is after some dose, so a real film may be impure. Growth doesn't count as self-limited where a longer dose of the precursor, or of a co-reactant with Al or Zn, was found to raise the deposit steeply, to several layers. All four functionals put every checked deposition from a halide, a carbonyl or RuO4 too far uphill, by about half of its enthalpy's mean size, so a lack of growth, or etching, may be false even where they agree. This model missed our pass mark against published processes (70% of each outcome right, and temperatures within 50 K, better than guessing their median and 75% in order). So did an earlier version, whose cases guided its changes. It ran at its own doses, on flat faces, and is fitted to no case, but wasn't built blind to any. Growth counted, self-limited or not, at any temperature that the paper tried, unless one foreign solid stayed favoured. The figures are rev-vdW-DF2's. Its new cases are too few for a pass. Of 6 processes that grew the metal, it grew it in 3, but all of those are just old cases with one more dose. In 6 that grew an oxide or a nitride, it grew no metal, but nothing else either. For 7 precursors, its temperatures of decomposition were a mean 219 K from the published ones (42% of the absolute temperature; +162 K with its sign), or 120 K (23%; +40 K) if their carbon can become graphite, against 85 K for guessing their median. Many of the published ones are only upper bounds, and one is disputed. On the old cases, which are no test of the changes, it grew the metal in 19 of the 24 that did (RPBE in 4, and rev-vdW-DF2 in 2 if every adsorbate crowds every other), and wrongly in 3 of the 11 that didn't. It was off by 78 K (16%; +58 K) in 18 lowest reported temperatures of growth, against 47 K for guessing, and by 267 K (50%; +255 K) in 8 of decomposition, or 126 K (24%; +37 K) with graphite, against 86 K. Temperatures outside 50 to 650 °C count as those ends, and without graphite 9 of the 15 precursors didn't decompose below 650 °C. Most of the processes that grew the metal burn the ligands of Ru, Rh or Ir, and none confirms the model's growth from a chloride, or of a silicide or an aluminide. The model also missed our pass mark on published processes for Co, Cu, Ni, Pt, W and four nitrides, with no silicide or aluminide among them. They were listed beforehand, but the model was then changed after runs on closely related cycles, and a few weren't calculated. In rev-vdW-DF2 it grew the metal in 13 of 15 that did (7 if every adsorbate crowds every other, and 4 in RPBE), though two of those were only a Cu precursor's own decomposition. The count stayed at 13 until more of nitrogen's steps were added, which made it 14, but that came after these results had been seen, so the gain is no test. It grew the metal in just 2 of 12 more that had been set aside as poorer tests. It grew a conducting nitride in 2 of 10 that did, and only from 450 °C. Of 28 that gave an oxide, another nitride or nothing, it wrongly grew the conductor in 11 (4 with that crowding), and nothing in 14. With O₂ or O₃ as the only co-reactant, all 12 processes of Co, Cu, Ni and W really gave oxides, but it gave the metal in 7. It was off by a mean 122 K (23% of the absolute temperature; +89 K with its sign) in 11 lowest reported temperatures of growth, most of all on the nitrides, against 79 K for guessing their median. In 11 temperatures of decomposition, many only bounds and none on Cu or Ni, it was off by 264 K (51%; +264 K), or 135 K (26%; +84 K) with graphite, against 66 K. Those figures count as 650 °C the 2 that didn't grow below that, and the 7 that didn't decompose (1 with graphite)."], "members": [{"member": "Ni(CH2CHCH2)2", "note": "With no Hubbard U, rev-vdW-DF2 forms NiO from its elements with a static energy of -1.50 eV, 40% less in size than r²SCAN+rVV10's -2.51, so it may miss an oxide. The precursor's carbon has no sink in the model's main runs, so any that stays shuts the face, and limits the growth by assumption. A lack of deposition by the precursor alone, or a window's upper end, is therefore no sign that it's stable. In the other limit, if its carbon can also become graphite with no barrier, which may be too easy, the precursor alone first goes on depositing at 150 °C in rev-vdW-DF2. Only bare C atoms and chains become graphite, so any other fragments can jam the face, and delay that by over 100 K.", "rev-vdW-DF2": 0.0, "r²SCAN+rVV10": 75.0, "optB88-vdW": 0.0, "RPBE": 0.0}, {"member": "Ni(CH2CHCH2)Cp", "note": "With shared crowding, 0 K. The precursor's own deposition leaves 0 K of rev-vdW-DF2's window if its carbon can also become graphite with no barrier. At 350 °C rev-vdW-DF2 favours solid C after Ni(CH2CHCH2)Cp, by 0.92 eV an atom. The model keeps such atoms on top, for another dose to remove, so a real film may be less pure, or that solid. With no Hubbard U, rev-vdW-DF2 forms NiO from its elements with a static energy of -1.50 eV, 40% less in size than r²SCAN+rVV10's -2.51, so it may miss an oxide. The precursor's carbon has no sink in the model's main runs, so any that stays shuts the face, and limits the growth by assumption. A lack of deposition by the precursor alone, or a window's upper end, is therefore no sign that it's stable. In the other limit, if its carbon can also become graphite with no barrier, which may be too easy, the precursor alone first goes on depositing at 300 °C in rev-vdW-DF2. Only bare C atoms and chains become graphite, so any other fragments can jam the face, and delay that by over 100 K.", "rev-vdW-DF2": 125.0, "r²SCAN+rVV10": 150.0, "optB88-vdW": 125.0, "RPBE": 0.0}, {"member": "Ni(CO)4", "note": "With no Hubbard U, rev-vdW-DF2 forms NiO from its elements with a static energy of -1.50 eV, 40% less in size than r²SCAN+rVV10's -2.51, so it may miss an oxide. The precursor's carbon has no sink in the model's main runs, so any that stays shuts the face, and limits the growth by assumption. A lack of deposition by the precursor alone, or a window's upper end, is therefore no sign that it's stable. In the other limit, if its carbon can also become graphite with no barrier, which may be too easy, the precursor alone first goes on depositing at 75 °C in rev-vdW-DF2. Only bare C atoms and chains become graphite, so any other fragments can jam the face, and delay that by over 100 K.", "rev-vdW-DF2": 0.0, "r²SCAN+rVV10": 0.0, "optB88-vdW": 0.0, "RPBE": 0.0}, {"member": "Ni(EtCp)2", "note": "With shared crowding, 0 K. The precursor's own deposition leaves 75 K of rev-vdW-DF2's window if its carbon can also become graphite with no barrier. At 350 °C rev-vdW-DF2 favours solid C after Ni(EtCp)2, by 0.85 eV an atom. The model keeps such atoms on top, for another dose to remove, so a real film may be less pure, or that solid. With no Hubbard U, rev-vdW-DF2 forms NiO from its elements with a static energy of -1.50 eV, 40% less in size than r²SCAN+rVV10's -2.51, so it may miss an oxide. The precursor's carbon has no sink in the model's main runs, so any that stays shuts the face, and limits the growth by assumption. A lack of deposition by the precursor alone, or a window's upper end, is therefore no sign that it's stable. In the other limit, if its carbon can also become graphite with no barrier, which may be too easy, the precursor alone first goes on depositing at 350 °C in rev-vdW-DF2. Only bare C atoms and chains become graphite, so any other fragments can jam the face, and delay that by over 100 K.", "rev-vdW-DF2": 150.0, "r²SCAN+rVV10": 175.0, "optB88-vdW": 150.0, "RPBE": 0.0}, {"member": "Ni(Me-amd)2", "note": "With shared crowding, 0 K. The precursor's own deposition leaves 50 K of rev-vdW-DF2's window if its carbon can also become graphite with no barrier. At 350 °C rev-vdW-DF2 favours solid C after Ni(Me-amd)2, by 0.98 eV an atom. The model keeps such atoms on top, for another dose to remove, so a real film may be less pure, or that solid. With no Hubbard U, rev-vdW-DF2 forms NiO from its elements with a static energy of -1.50 eV, 40% less in size than r²SCAN+rVV10's -2.51, so it may miss an oxide. The precursor's carbon has no sink in the model's main runs, so any that stays shuts the face, and limits the growth by assumption. A lack of deposition by the precursor alone, or a window's upper end, is therefore no sign that it's stable. In the other limit, if its carbon can also become graphite with no barrier, which may be too easy, the precursor alone first goes on depositing at 300 °C in rev-vdW-DF2. Only bare C atoms and chains become graphite, so any other fragments can jam the face, and delay that by over 100 K.", "rev-vdW-DF2": 150.0, "r²SCAN+rVV10": 125.0, "optB88-vdW": 125.0, "RPBE": 0.0}, {"member": "Ni(acac)2", "note": "With shared crowding, 0 K. The precursor's own deposition leaves 0 K of rev-vdW-DF2's window if its carbon can also become graphite with no barrier. At 325 °C rev-vdW-DF2 favours solid C after Ni(acac)2, by 0.95 eV an atom. The model keeps such atoms on top, for another dose to remove, so a real film may be less pure, or that solid. With no Hubbard U, rev-vdW-DF2 forms NiO from its elements with a static energy of -1.50 eV, 40% less in size than r²SCAN+rVV10's -2.51, so it may miss an oxide. The precursor's carbon has no sink in the model's main runs, so any that stays shuts the face, and limits the growth by assumption. A lack of deposition by the precursor alone, or a window's upper end, is therefore no sign that it's stable. In the other limit, if its carbon can also become graphite with no barrier, which may be too easy, the precursor alone first goes on depositing at 225 °C in rev-vdW-DF2. Only bare C atoms and chains become graphite, so any other fragments can jam the face, and delay that by over 100 K.", "rev-vdW-DF2": 175.0, "r²SCAN+rVV10": 175.0, "optB88-vdW": 175.0, "RPBE": 0.0}, {"member": "Ni(dmap)2", "note": "With no Hubbard U, rev-vdW-DF2 forms NiO from its elements with a static energy of -1.50 eV, 40% less in size than r²SCAN+rVV10's -2.51, so it may miss an oxide. The precursor's carbon has no sink in the model's main runs, so any that stays shuts the face, and limits the growth by assumption. A lack of deposition by the precursor alone, or a window's upper end, is therefore no sign that it's stable. In the other limit, if its carbon can also become graphite with no barrier, which may be too easy, the precursor alone first goes on depositing at 150 °C in rev-vdW-DF2. Only bare C atoms and chains become graphite, so any other fragments can jam the face, and delay that by over 100 K.", "rev-vdW-DF2": 0.0, "r²SCAN+rVV10": 175.0, "optB88-vdW": 0.0, "RPBE": 0.0}, {"member": "Ni(iPr-dad)2", "note": "With shared crowding, 0 K. The precursor's own deposition leaves 0 K of rev-vdW-DF2's window if its carbon can also become graphite with no barrier. At 350 °C rev-vdW-DF2 favours solid C after Ni(iPr-dad)2, by 0.89 eV an atom; and Ni3N (which is unstable to its elements at 300 °C, and so stands for an impure film) after N2O, by 0.05 eV an atom. The model keeps such atoms on top, for another dose to remove, so a real film may be less pure, or that solid. With no Hubbard U, rev-vdW-DF2 forms NiO from its elements with a static energy of -1.50 eV, 40% less in size than r²SCAN+rVV10's -2.51, so it may miss an oxide. The precursor's carbon has no sink in the model's main runs, so any that stays shuts the face, and limits the growth by assumption. A lack of deposition by the precursor alone, or a window's upper end, is therefore no sign that it's stable. In the other limit, if its carbon can also become graphite with no barrier, which may be too easy, the precursor alone first goes on depositing at 200 °C in rev-vdW-DF2. Only bare C atoms and chains become graphite, so any other fragments can jam the face, and delay that by over 100 K. At 250 °C in rev-vdW-DF2; 250 °C in optB88-vdW the cycles don't settle, but swing, and their mean is given. Such swings need the model's uniform layer, and may not be real.", "rev-vdW-DF2": 125.0, "r²SCAN+rVV10": 150.0, "optB88-vdW": 125.0, "RPBE": 0.0}, {"member": "Ni(tmeda)Cl2", "note": "With no Hubbard U, rev-vdW-DF2 forms NiO from its elements with a static energy of -1.50 eV, 40% less in size than r²SCAN+rVV10's -2.51, so it may miss an oxide. The precursor's carbon has no sink in the model's main runs, so any that stays shuts the face, and limits the growth by assumption. A lack of deposition by the precursor alone, or a window's upper end, is therefore no sign that it's stable. In the other limit, if its carbon can also become graphite with no barrier, which may be too easy, the precursor alone first goes on depositing at 500 °C in rev-vdW-DF2. Only bare C atoms and chains become graphite, so any other fragments can jam the face, and delay that by over 100 K. Each functional takes free Ni(tmeda)Cl2 at its own lowest spin, with 0 unpaired electrons in rev-vdW-DF2, but 2 in r²SCAN+rVV10 and 2 in RPBE. On the face they all began from rev-vdW-DF2's spin, so one that favours another may bind it too weakly, by up to several tenths of an eV.", "rev-vdW-DF2": 0.0, "r²SCAN+rVV10": 0.0, "optB88-vdW": 0.0, "RPBE": 0.0}, {"member": "NiCp(NO)", "note": "The precursor's own deposition leaves 0 K of rev-vdW-DF2's window if its carbon can also become graphite with no barrier. At 400 °C rev-vdW-DF2 favours solid C after NiCp(NO), by 1.20 eV an atom. The model keeps such atoms on top, for another dose to remove, so a real film may be less pure, or that solid. With no Hubbard U, rev-vdW-DF2 forms NiO from its elements with a static energy of -1.50 eV, 40% less in size than r²SCAN+rVV10's -2.51, so it may miss an oxide. The precursor's carbon has no sink in the model's main runs, so any that stays shuts the face, and limits the growth by assumption. A lack of deposition by the precursor alone, or a window's upper end, is therefore no sign that it's stable. In the other limit, if its carbon can also become graphite with no barrier, which may be too easy, the precursor alone first goes on depositing at 300 °C in rev-vdW-DF2. Only bare C atoms and chains become graphite, so any other fragments can jam the face, and delay that by over 100 K. At 275 °C in rev-vdW-DF2; 300 °C in optB88-vdW the cycles don't settle, but swing, and their mean is given. Such swings need the model's uniform layer, and may not be real.", "rev-vdW-DF2": 50.0, "r²SCAN+rVV10": 25.0, "optB88-vdW": 100.0, "RPBE": 0.0}, {"member": "NiCp2", "note": "With shared crowding, 75 K. The precursor's own deposition leaves 0 K of rev-vdW-DF2's window if its carbon can also become graphite with no barrier. At 350 °C rev-vdW-DF2 favours solid C after NiCp2, by 1.00 eV an atom. The model keeps such atoms on top, for another dose to remove, so a real film may be less pure, or that solid. With no Hubbard U, rev-vdW-DF2 forms NiO from its elements with a static energy of -1.50 eV, 40% less in size than r²SCAN+rVV10's -2.51, so it may miss an oxide. The precursor's carbon has no sink in the model's main runs, so any that stays shuts the face, and limits the growth by assumption. A lack of deposition by the precursor alone, or a window's upper end, is therefore no sign that it's stable. In the other limit, if its carbon can also become graphite with no barrier, which may be too easy, the precursor alone first goes on depositing at 275 °C in rev-vdW-DF2. Only bare C atoms and chains become graphite, so any other fragments can jam the face, and delay that by over 100 K.", "rev-vdW-DF2": 150.0, "r²SCAN+rVV10": 150.0, "optB88-vdW": 125.0, "RPBE": 0.0}], "agreement": {"margin": 25.0, "all methods but RPBE": {"on_each_member's_sign": {"agree": 6, "disagree": 0, "too_close_to_tell": 5}, "on_each_pair's_order": {"agree": 20, "disagree": 3, "too_close_to_tell": 32}}, "all methods": {"on_each_member's_sign": {"agree": 0, "disagree": 0, "too_close_to_tell": 11}, "on_each_pair's_order": {"agree": 0, "disagree": 3, "too_close_to_tell": 52}}, "r²SCAN+rVV10 against rev-vdW-DF2": {"on_each_member's_sign": {"agree": 6, "disagree": 0, "too_close_to_tell": 5}, "on_each_pair's_order": {"agree": 24, "disagree": 3, "too_close_to_tell": 28}, "mean_difference": 25.0, "mean_absolute_difference_as_percent_of_the_mean_size": 40.5, "mean_absolute_difference_in_changes_between_members_as_percent_of_their_mean_size": 67.4}, "optB88-vdW against rev-vdW-DF2": {"on_each_member's_sign": {"agree": 7, "disagree": 0, "too_close_to_tell": 4}, "on_each_pair's_order": {"agree": 32, "disagree": 0, "too_close_to_tell": 23}, "mean_difference": 0.0, "mean_absolute_difference_as_percent_of_the_mean_size": 10.8, "mean_absolute_difference_in_changes_between_members_as_percent_of_their_mean_size": 20.7}, "RPBE against rev-vdW-DF2": {"on_each_member's_sign": {"agree": 0, "disagree": 0, "too_close_to_tell": 11}, "on_each_pair's_order": {"agree": 0, "disagree": 0, "too_close_to_tell": 55}, "mean_difference": -84.1, "mean_absolute_difference_as_percent_of_the_mean_size": 100.0, "mean_absolute_difference_in_changes_between_members_as_percent_of_their_mean_size": 100.0}}}]}